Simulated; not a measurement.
{"material": "I4₁md NbP(001) on P-3m1 Cs₂PtC₂(11-20)", "family": "metals on semiconductors and insulators", "design": {"substrate": "Cs2PtC2", "film": "NbP", "fit": 1}, "method": "One abrupt interface between two stoichiometric slabs in vacuum, at 0 K, with the film strained to the substrate. The bulk runs that line the slabs up are on that build too, but HSE06's edges are from an earlier one, and keep the places that they have there against the middle of r²SCAN+rVV10's gap. Indices are on the axes of each space group's standard setting. Each crystal was relaxed beforehand in r²SCAN+rVV10 in VASP. The learned potential PET-MAD ranked its faces and endings, and with D3 chose the arrangement, and but for magnetic metals and some other magnets set the film's thinning and inner displacements and each slab's far face, which DFT holds as they are. On earlier builds of our DFT code (PAW, 480 eV, dipole correction), r²SCAN+rVV10 first relaxed up to 6 Å on each side of the interface, and the same atoms of each slab alone, for up to three pairs of endings. The reported pair is the one that then had the highest work of separation less the cost of its two cuts, which is the potential's less what the bare slabs gain in DFT. The (001) of NbP is cut with its metal outermost. Wherever its bare slab's outer plane isn't yet wholly of P, the method starts that slab again with its outer bilayer slid and turned over, so that each Nb lies over an atom of P in the next bilayer, and each P over one of Nb. The film is then joined to the substrate again. PET-MAD, with D3, tries 48 placings of the two relaxed slabs as rigid bodies, and r²SCAN+rVV10 relaxes the best. That cell ends 0.78 J/m² below the first, so it's reported, and its positions from the learned potential are that placing's. In the reported joined cell, NbP's outer plane is wholly of P. The other bare slab is the search's own, and may not be its lowest. Band edges are those of the unstrained bulk crystals in HSE06, plus any spin–orbit shift, lined up by the atoms' potentials in each slab's middle, and followed to the interface along any field there. The spin–orbit shifts of Cs₂PtC₂ are from r²SCAN in VASP.", "check_against_measurements": {"summary": "The barriers were compared with published measurements on 249 pairs, whatever face was measured and with a pair's two barriers related by its measured gap, and were 0.45 eV off for electrons and 0.53 for holes (root mean square), with the largest misses on wide gaps. Their differences between two substrates under one metal beat predicting none, though for electrons only narrowly without the gaps of over 5 eV, but those between two metals on one substrate didn't: they were 0.44 eV off against 0.38, though 70% of those measured at 0.2 eV or more had the right sign. The works were compared with those of 62 pairs, mostly from liquid drops on ceramics or glass and then raised by 28% (the median by which the solid metals' calculated surface energies exceed their liquids' measured surface tensions), and were 0.76 J/m² too high on average, most of all on nitrides, SiC and diamond, and their differences were worse than predicting none (1.04 against 0.54 J/m²). The dipole is unchecked. Where two metals' barriers were calculated to differ by 0.65 eV or more, the measured difference was typically a third of that, so a ranking of metals is the calculation's, and may not hold in real contacts. The 25 electron barriers that were calculated at 0.6 eV or less, with 1.5 eV or more for holes, were 0.5 eV too low on average. About a fifth of the library was added after this comparison: most of its magnets, ordered alloys and semimetals, every crystal of over 24 atoms, and those with Pr, Nd or a noble gas. Eleven electron barriers with those metals, seven of them Cr's, were then 0.77 eV off, or 0.43 without Cr on BN, which was 2.2 eV too low. Three more were stopped unfinished.", "properties": {"electron barrier": {"bar": "missed, with an error in a change of substrate of 0.63 eV, against a bar of 0.40 and 1.31 for predicting no change", "least_change_taken_as_resolved": "0.65 eV"}, "hole barrier": {"bar": "missed, with an error in a change of substrate of 0.80 eV, against a bar of 0.40 and 1.71 for predicting no change", "least_change_taken_as_resolved": "0.8 eV"}}, "failed": {"a barrier's change between two metals on one substrate": "an error of 0.44 eV, against a bar of 0.40 and 0.38 for predicting no change", "work of separation": "an error in a change of 1.04 J/m², against a bar of 0.45 and 0.54 for predicting no change"}}, "known_limit": "Against measurements of liquid metals on crystals with a gap, this method's works of separation did worse than predicting no change. They are those of ideal, clean faces, and can be many times the measured ones, above all on diamond, SiC and nitrides.", "warnings": ["Nothing tests how far the two crystals would react in time, or whether this interface could be grown. Other faces, endings or oxygen contents can give very different values."], "caution": "Some of these results are doubtful; see the notes after them.", "substrate": {"formula": "Cs2PtC2", "space_group": "P-3m1", "lattice_lengths_A": [5.638, 5.638, 5.199], "face": "(11-20)", "cells_in_the_ending": 1, "outer_planes_before_relaxing": "Cs₂PtC₂, Cs₂PtC₂ at 2.8 Å", "on_the_relaxed_bare_face": "each element's outermost atom lies at a depth of 0.0 Å for Cs, 0.3 Å for C and 0.3 Å for Pt", "hse06_gap_eV": 1.51, "r2scan_rvv10_gap_without_spin_orbit_coupling_eV": 1.28, "spin_orbit_coupling_included": true, "bare_ionisation_energy_eV": 2.71, "bare_electron_affinity_eV": 1.19}, "film": {"formula": "NbP", "space_group": "I4_1md", "lattice_lengths_A": [3.334, 3.334, 11.399], "face": "(001)", "cells_in_the_ending": 1, "outer_planes_before_relaxing": "Nb, P at 0.9 Å, Nb at 2.8 Å", "on_the_relaxed_bare_face": "each element's outermost atom lies at a depth of 0.0 Å for P and 0.9 Å for Nb", "note": "The lattice lengths are the unstrained crystal's, and the bare levels the strained film's.", "bare_work_function_eV": 4.58}, "fit": "9 cells of NbP(001) on 2 of Cs₂PtC₂(11-20), with [100] along [1-100], in 101.5 Å² and 170 atoms; the film is strained by +3.9% and −2.4% in the plane and −0.6% along its normal", "values": {"electron_barrier_eV": 0.9, "hole_barrier_eV": 0.61, "work_of_separation_J_per_m2": 0.68, "shortest_distance_across_A": 2.49, "interface_dipole_eV": 2.49}, "standard_errors": {}, "definitions": {"electron_barrier_eV": "The substrate's conduction edge less the Fermi level.", "hole_barrier_eV": "The Fermi level less the substrate's valence edge.", "work_of_separation_J_per_m2": "The energy to part the interface into two relaxed slabs, with the film still strained.", "shortest_distance_across_A": "The shortest distance between an atom of the substrate and one of the film.", "interface_dipole_eV": "How far joining raises the film's levels against the substrate's, from where a common vacuum level puts them."}, "search": ["the learned potential PET-MAD, with D3's dispersion, relaxed 32 placings, and has a work of separation of 1.33 J/m² for the first joined cell, against its own bare slabs", "Cs₂PtC₂ ends, before relaxing and in one cell of its face, in Cs₂PtC₂, Cs₂PtC₂ at 2.8 Å", "NbP ends, before relaxing and in one cell of its face, in Nb, P at 0.9 Å, Nb at 2.8 Å"], "other_endings": [], "bonding": "shortest distance across 2.49 Å (P–Pt, the film's atom first); contacts within 1.17 times their covalent radii and 0.7 Å of both atoms' shortest: P–Pt 2.0 per nm² at 2.49–2.52 Å, Nb–Pt 2.0 per nm² at 3.14–3.47 Å, P–Cs 9.8 per nm² at 3.35–4.07 Å, Nb–Cs 3.0 per nm² at 3.74–3.82 Å", "structure": {"cell_A": [[0.0, 9.766, 0.0], [-10.397, 0.0, 0.0], [0.0, 0.0, 50.4]], "symbols": "Cs Cs Pt C C Cs Cs Pt C C Cs Cs Pt C C Cs Cs Pt C C Cs Cs Pt C C Cs Cs Pt C C Cs Cs Pt C C Cs Cs Pt C C Cs Cs Pt C C Cs Cs Pt C C Cs Cs Pt C C Cs Cs Pt C C Cs Cs Pt C C Cs Cs Pt C C Cs Cs Pt C C Cs Cs Pt C C P Nb P Nb P Nb P Nb P Nb P Nb P Nb P Nb P Nb P Nb P Nb P Nb P Nb P Nb P Nb P Nb P Nb P Nb P Nb P Nb P Nb P Nb P Nb P Nb P Nb P Nb P Nb P Nb P Nb P Nb P Nb P Nb P Nb P Nb P Nb P Nb P Nb P Nb P Nb P Nb P Nb P Nb P Nb P Nb P Nb", "substrate_atoms": 80, "positions_from_the_learned_potential_A": [[-1.72, 7.88, 7.66], [-3.48, 1.91, 7.64], [-5.21, 4.89, 8.1], [-1.98, 4.87, 8.1], [-3.25, 4.91, 8.1], [-1.47, 3.2, 10.73], [-3.75, 6.58, 10.73], [-5.2, 0.01, 10.36], [-1.96, 9.76, 10.39], [-3.23, 0.02, 10.39], [-1.44, 8.14, 13.43], [-3.76, 1.63, 13.43], [-5.2, 4.88, 13.43], [-1.96, 4.88, 13.43], [-3.23, 4.88, 13.43], [-1.44, 3.26, 16.25], [-3.76, 6.51, 16.25], [-5.2, 0.0, 16.25], [-1.96, 0.0, 16.25], [-3.23, 0.0, 16.25], [-1.44, 8.14, 19.06], [-3.76, 1.63, 19.06], [-5.2, 4.88, 19.06], [-1.96, 4.88, 19.06], [-3.23, 4.88, 19.06], [-1.44, 3.26, 21.88], [-3.76, 6.51, 21.88], [-5.2, 0.0, 21.88], [-1.96, 0.0, 21.88], [-3.23, 0.0, 21.88], [-1.43, 8.1, 24.61], [-3.75, 1.65, 24.61], [-5.17, 4.87, 24.9], [-1.94, 4.86, 24.89], [-3.2, 4.88, 24.89], [-1.6, 2.97, 27.6], [-3.56, 6.77, 27.6], [-5.18, 9.75, 27.26], [-1.95, 9.72, 27.28], [-3.21, 0.01, 27.28], [-6.92, 7.88, 7.66], [-8.68, 1.91, 7.64], [-0.01, 4.89, 8.1], [-7.18, 4.87, 8.1], [-8.44, 4.91, 8.1], [-6.67, 3.2, 10.73], [-8.95, 6.58, 10.73], [-10.4, 0.01, 10.36], [-7.16, 9.76, 10.39], [-8.43, 0.02, 10.39], [-6.64, 8.14, 13.43], [-8.96, 1.63, 13.43], [0.0, 4.88, 13.43], [-7.16, 4.88, 13.43], [-8.43, 4.88, 13.43], [-6.64, 3.26, 16.25], [-8.96, 6.51, 16.25], [0.0, 0.0, 16.25], [-7.16, 0.0, 16.25], [-8.43, 0.0, 16.25], [-6.64, 8.14, 19.06], [-8.96, 1.63, 19.06], [0.0, 4.88, 19.06], [-7.16, 4.88, 19.06], [-8.43, 4.88, 19.06], [-6.64, 3.26, 21.88], [-8.96, 6.51, 21.88], [0.0, 0.0, 21.88], [-7.16, 0.0, 21.88], [-8.43, 0.0, 21.88], [-6.62, 8.1, 24.61], [-8.95, 1.65, 24.61], [-10.37, 4.87, 24.9], [-7.13, 4.86, 24.89], [-8.4, 4.88, 24.89], [-6.8, 2.97, 27.6], [-8.76, 6.77, 27.61], [-10.38, 9.75, 27.26], [-7.14, 9.72, 27.28], [-8.41, 0.01, 27.28], [-6.08, 8.11, 42.76], [-4.34, 9.74, 41.9], [-7.81, 8.11, 39.95], [-6.08, 9.74, 38.98], [-7.82, 6.49, 37.12], [-6.08, 8.11, 36.19], [-6.08, 6.49, 34.29], [-4.35, 8.11, 33.41], [-0.88, 8.12, 30.72], [-9.55, 9.74, 31.58], [-6.08, 1.6, 42.76], [-4.34, 3.23, 41.9], [-7.81, 1.6, 39.95], [-6.08, 3.23, 38.98], [-7.82, 9.74, 37.12], [-6.08, 1.6, 36.19], [-6.08, 9.74, 34.29], [-4.35, 1.6, 33.41], [-7.81, 8.12, 30.72], [-6.08, 6.49, 31.58], [-6.08, 4.86, 42.76], [-4.34, 6.48, 41.9], [-7.81, 4.86, 39.95], [-6.08, 6.48, 38.98], [-7.82, 3.23, 37.12], [-6.08, 4.86, 36.19], [-6.08, 3.23, 34.29], [-4.35, 4.86, 33.41], [-0.88, 4.86, 30.72], [-2.62, 6.49, 31.58], [-2.62, 8.11, 42.76], [-0.88, 9.74, 41.9], [-4.35, 8.11, 39.95], [-2.62, 9.74, 38.98], [-4.35, 6.49, 37.12], [-2.62, 8.11, 36.19], [-2.62, 6.49, 34.29], [-0.88, 8.11, 33.41], [-4.35, 4.86, 30.72], [-9.55, 6.49, 31.58], [-2.62, 1.6, 42.76], [-0.88, 3.23, 41.9], [-4.35, 1.6, 39.95], [-2.62, 3.23, 38.98], [-4.35, 9.74, 37.12], [-2.62, 1.6, 36.19], [-2.62, 9.74, 34.29], [-0.88, 1.6, 33.41], [-0.88, 1.61, 30.72], [-6.08, 9.74, 31.58], [-2.62, 4.86, 42.76], [-0.88, 6.48, 41.9], [-4.35, 4.86, 39.95], [-2.62, 6.48, 38.98], [-4.35, 3.23, 37.12], [-2.62, 4.86, 36.19], [-2.62, 3.23, 34.29], [-0.88, 4.86, 33.41], [-7.81, 1.61, 30.72], [-2.62, 9.74, 31.58], [-9.55, 8.11, 42.76], [-7.81, 9.74, 41.9], [-0.88, 8.11, 39.95], [-9.55, 9.74, 38.98], [-0.88, 6.49, 37.12], [-9.55, 8.11, 36.19], [-9.55, 6.49, 34.29], [-7.81, 8.11, 33.41], [-4.35, 1.61, 30.72], [-2.62, 3.23, 31.58], [-9.55, 1.6, 42.76], [-7.81, 3.23, 41.9], [-0.88, 1.6, 39.95], [-9.55, 3.23, 38.98], [-0.88, 9.74, 37.12], [-9.55, 1.6, 36.19], [-9.55, 9.74, 34.29], [-7.81, 1.6, 33.41], [-4.35, 8.12, 30.72], [-9.55, 3.23, 31.58], [-9.55, 4.86, 42.76], [-7.81, 6.48, 41.9], [-0.88, 4.86, 39.95], [-9.55, 6.48, 38.98], [-0.88, 3.23, 37.12], [-9.55, 4.86, 36.19], [-9.55, 3.23, 34.29], [-7.82, 4.86, 33.41], [-7.81, 4.86, 30.72], [-6.08, 3.23, 31.58]], "relaxed_positions_A": [[-1.72, 7.88, 7.66], [-3.48, 1.91, 7.64], [-5.21, 4.89, 8.1], [-1.98, 4.87, 8.1], [-3.25, 4.91, 8.1], [-1.47, 3.2, 10.73], [-3.75, 6.58, 10.73], [-5.2, 0.01, 10.36], [-1.96, 9.76, 10.39], [-3.23, 0.02, 10.39], [-1.44, 8.14, 13.43], [-3.76, 1.63, 13.43], [-5.2, 4.88, 13.43], [-1.96, 4.88, 13.43], [-3.23, 4.88, 13.43], [-1.44, 3.26, 16.25], [-3.76, 6.51, 16.25], [-5.2, 0.0, 16.25], [-1.96, 0.0, 16.25], [-3.23, 0.0, 16.25], [-1.44, 8.14, 19.06], [-3.76, 1.63, 19.06], [-5.2, 4.88, 19.06], [-1.96, 4.88, 19.06], [-3.23, 4.88, 19.06], [-1.44, 3.26, 21.88], [-3.76, 6.51, 21.88], [-5.2, 0.0, 21.88], [-1.96, 0.0, 21.88], [-3.23, 0.0, 21.88], [-1.22, 8.18, 24.7], [-3.8, 1.52, 24.83], [-5.14, 4.83, 24.68], [-1.91, 4.86, 24.64], [-3.17, 4.82, 24.65], [-1.3, 3.04, 27.36], [-3.27, 6.5, 27.43], [-4.59, 9.76, 28.39], [-1.38, 9.69, 27.66], [-2.62, -0.05, 27.89], [-6.92, 7.88, 7.66], [-8.68, 1.91, 7.64], [-0.01, 4.89, 8.1], [-7.18, 4.87, 8.1], [-8.44, 4.91, 8.1], [-6.67, 3.2, 10.73], [-8.95, 6.58, 10.73], [-10.4, 0.01, 10.36], [-7.16, 9.76, 10.39], [-8.43, 0.02, 10.39], [-6.64, 8.14, 13.43], [-8.96, 1.63, 13.43], [0.0, 4.88, 13.43], [-7.16, 4.88, 13.43], [-8.43, 4.88, 13.43], [-6.64, 3.26, 16.25], [-8.96, 6.51, 16.25], [0.0, 0.0, 16.25], [-7.16, 0.0, 16.25], [-8.43, 0.0, 16.25], [-6.64, 8.14, 19.06], [-8.96, 1.63, 19.06], [0.0, 4.88, 19.06], [-7.16, 4.88, 19.06], [-8.43, 4.88, 19.06], [-6.64, 3.26, 21.88], [-8.96, 6.51, 21.88], [0.0, 0.0, 21.88], [-7.16, 0.0, 21.88], [-8.43, 0.0, 21.88], [-6.53, 8.12, 24.89], [-8.85, 1.65, 24.69], [-10.34, 4.89, 24.65], [-7.1, 4.88, 24.69], [-8.37, 4.9, 24.68], [-6.54, 3.19, 27.51], [-9.03, 6.51, 27.49], [-9.78, 9.75, 27.58], [-6.55, 9.74, 27.91], [-7.79, -0.0, 27.65], [-6.25, 8.11, 42.36], [-4.51, 9.74, 41.5], [-7.98, 8.11, 39.55], [-6.25, 9.74, 38.58], [-7.98, 6.49, 36.72], [-6.25, 8.11, 35.8], [-6.24, 6.49, 33.89], [-4.51, 8.13, 33.0], [-1.05, 8.06, 30.34], [-9.72, 9.73, 31.05], [-6.25, 1.6, 42.36], [-4.51, 3.23, 41.5], [-7.98, 1.6, 39.55], [-6.25, 3.23, 38.58], [-7.98, 9.74, 36.72], [-6.25, 1.6, 35.8], [-6.24, 9.74, 33.87], [-4.52, 1.59, 33.0], [-7.97, 8.07, 30.38], [-6.23, 6.48, 31.2], [-6.25, 4.86, 42.36], [-4.51, 6.48, 41.5], [-7.98, 4.86, 39.55], [-6.25, 6.48, 38.58], [-7.98, 3.23, 36.72], [-6.25, 4.86, 35.8], [-6.24, 3.23, 33.9], [-4.51, 4.86, 33.02], [-1.06, 4.87, 30.32], [-2.8, 6.49, 31.22], [-2.78, 8.11, 42.36], [-1.05, 9.74, 41.5], [-4.51, 8.11, 39.55], [-2.78, 9.74, 38.58], [-4.52, 6.49, 36.72], [-2.78, 8.11, 35.8], [-2.78, 6.49, 33.9], [-1.05, 8.12, 33.01], [-4.52, 4.85, 30.29], [-9.72, 6.48, 31.24], [-2.78, 1.6, 42.36], [-1.05, 3.23, 41.5], [-4.51, 1.6, 39.55], [-2.78, 3.23, 38.58], [-4.52, 9.74, 36.72], [-2.78, 1.6, 35.8], [-2.79, 9.74, 33.87], [-1.05, 1.59, 33.02], [-1.05, 1.64, 30.39], [-6.24, 9.75, 31.05], [-2.78, 4.86, 42.36], [-1.05, 6.48, 41.5], [-4.51, 4.86, 39.55], [-2.78, 6.48, 38.58], [-4.52, 3.23, 36.72], [-2.78, 4.86, 35.8], [-2.79, 3.22, 33.89], [-1.05, 4.86, 33.03], [-7.99, 1.65, 30.37], [-2.8, 9.74, 31.04], [-9.71, 8.11, 42.36], [-7.98, 9.74, 41.5], [-1.05, 8.11, 39.55], [-9.71, 9.74, 38.58], [-1.05, 6.49, 36.72], [-9.71, 8.11, 35.8], [-9.72, 6.49, 33.91], [-7.98, 8.12, 33.02], [-4.52, 1.66, 30.23], [-2.8, 3.23, 31.2], [-9.71, 1.6, 42.36], [-7.98, 3.23, 41.5], [-1.05, 1.6, 39.55], [-9.71, 3.23, 38.58], [-1.05, 9.74, 36.72], [-9.71, 1.6, 35.8], [-9.72, 9.74, 33.87], [-7.98, 1.59, 33.02], [-4.53, 8.07, 30.25], [-9.72, 3.24, 31.22], [-9.71, 4.86, 42.36], [-7.98, 6.48, 41.5], [-1.05, 4.86, 39.55], [-9.71, 6.48, 38.58], [-1.05, 3.23, 36.72], [-9.71, 4.86, 35.8], [-9.72, 3.22, 33.9], [-7.98, 4.86, 33.04], [-7.97, 4.85, 30.35], [-6.23, 3.22, 31.23]], "largest_force_eV_per_A": 0.055}, "notes_on_the_results": {"warnings": ["The joined cell has rearranged, moving an atom of Nb in NbP by 2.1 Å, and another search could end elsewhere.", "Alone, the slab of NbP has rearranged, moving an atom of Nb by 2.0 Å, much as in the joined cell. Its bare levels are that slab's, and the work is measured against it.", "The new slab is one more start, and not a search of the face's reconstructions, and the second joined cell is one more placing. A lower joined cell would have a higher work, and could have another line-up and dipole. The comparison with measurements had each search's own bare slabs and joined cell, so it doesn't test a work that is found this way."]}, "run_times": ["structure search with the learned potential PET-MAD and D3 (170 atoms): 247 s on 16 vCPUs (AMD EPYC).", "r²SCAN+rVV10 potentials and edges of a bulk crystal in our DFT code (5 atoms): 6 s on 16 vCPUs (AMD EPYC).", "HSE06 band edges of a bulk crystal in our DFT code (5 atoms): 8 s on 16 vCPUs (AMD EPYC).", "r²SCAN+rVV10 relaxation of a slab in our DFT code, 3 runs (80 to 170 atoms): 76 to 728 s each on 16 vCPUs (AMD EPYC, Intel Xeon).", "r²SCAN+rVV10 single point of a slab in our DFT code (170 atoms): 265 s on 60 vCPUs (Intel Xeon).", "r²SCAN+rVV10 single point of a slab in our DFT code, 2 runs (80 to 90 atoms): 79 to 145 s each on 16 vCPUs (AMD EPYC, Intel Xeon).", "r²SCAN+rVV10 single point of a slab in our DFT code, 2 runs (170 atoms): 410 to 747 s each on 32 vCPUs (AMD EPYC, Intel Xeon).", "r²SCAN+rVV10 single point of a slab in our DFT code, 3 runs (80 to 90 atoms): 104 to 127 s each on 16 vCPUs (AMD EPYC, Intel Xeon).", "potentials and band edges of a bulk crystal in our DFT code, in r²SCAN+rVV10 (5 atoms): 10 s on 16 vCPUs (Intel Xeon).", "r²SCAN+rVV10 relaxation of a slab in our DFT code (90 atoms): 159 s on 16 vCPUs (AMD EPYC).", "search of a film's placings with the learned potential PET-MAD and D3 (170 atoms): 51 s on 16 vCPUs (Intel Xeon).", "r²SCAN+rVV10 relaxation of a slab in our DFT code (170 atoms): 487 s on 32 vCPUs (AMD EPYC).", "HSE06 band edges of Cs₂PtC₂, at listed points and over the zone, in our DFT code (5 atoms): 14 s on 16 vCPUs (Intel Xeon)."]}